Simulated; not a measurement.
{"formula": "LiCm2OsO6", "space_group": "P2_1/c", "property": "magnetic ground state among collinear orders", "method": {"name": "r²SCAN", "program": "dft", "known_error": "On compounds of Ce, Yb and the actinides in our tests, it told rightly whether a magnet has a net moment or is an antiferromagnet in 29 of 41, and gave moments to 30 of 43 that have no magnetic order."}, "notes": ["The moments are spins alone, and a site's is that within a sphere whose radius is about 0.4 of its atom's shortest bond. That holds only a third to three quarters of a 4d or 5d ion's spin.", "A label such as O1 counts that element's sites, in the structure's order.", "The values with spin–orbit coupling rest on a further run, with no atom moved and the spins started along c. All the others leave it out.", "Nearly all the compounds of Cm from which the hull is built are copies of like elements' compounds, so a missing competing phase is likelier than usual.", "The magnetic orders were compared without spin–orbit coupling, which is strong on Os, and can change which is lowest."], "caution": "Some of these results are doubtful; see the notes after them.", "values": {"magnetic_order": "ferrimagnetic", "kind_of_order_is_decided_in_this_method": true, "net_moment_μB_per_formula_unit": 11.0, "magnetisation_T": 1.07, "site_moments_μB": {"Cm": 6.33, "Os": -1.31, "O1": -0.11, "O2": -0.12, "O3": -0.12}, "with_spin_orbit": {"sizes_of_spin_moments_μB": {"Cm": 6.15, "Os": 1.26}, "net_spin_moment_μB_per_formula_unit": 10.75}, "without_it_on_the_same_k_points": {"sizes_of_spin_moments_μB": {"Cm": 6.33, "Os": 1.31}, "net_spin_moment_μB_per_formula_unit": 11.0}, "list_of_orders": [{"order": "the ground state's order (spins opposed in all of the Cm–Os pairs at 3.10 Å, all at 3.29 Å, all at 3.42 Å, none of the Cm–Cm pairs at 3.95 Å, none at 5.08 Å and none at 5.12 Å)", "energy_meV_per_magnetic_atom": -167}, {"order": "spins opposed in all of the Cm–Os pairs at 3.10 Å, all at 3.29 Å, none at 3.42 Å, all of the Cm–Cm pairs at 3.95 Å, all at 5.08 Å and none at 5.12 Å", "energy_meV_per_magnetic_atom": -162}, {"order": "spins opposed in all of the Cm–Os pairs at 3.10 Å, half at 3.29 Å, half at 3.42 Å, all of the Cm–Cm pairs at 3.95 Å, half at 5.08 Å and half at 5.12 Å", "energy_meV_per_magnetic_atom": -153}, {"order": "spins opposed in all of the Cm–Os pairs at 3.10 Å, none at 3.29 Å, none at 3.42 Å, none of the Cm–Cm pairs at 3.95 Å, all at 5.08 Å and all at 5.12 Å", "energy_meV_per_magnetic_atom": -145}, {"order": "parallel spins (0.5 μB on Os)", "energy_meV_per_magnetic_atom": 0}]}, "structure": {"cell": {"a": 5.38, "b": 5.79, "c": 9.433, "beta": 125.52}, "sites": [["Li", "2a", 0, 0, 0], ["Cm", "4e", 0.267, 0.0744, 0.7486], ["Os", "2d", 0.5, 0, 0.5], ["O", "4e", 0.151, 0.0332, 0.2548], ["O", "4e", 0.2489, 0.6832, 0.049], ["O", "4e", 0.3798, 0.2102, 0.056]], "relaxed_in": "r²SCAN", "starting_structure": "a guess, made by putting other elements into another crystal's structure, with its cell estimated from like compounds, by learned potentials and a fit to DFT's volumes"}, "ground_state": {"method": "r²SCAN", "program": "dft", "energy_above_hull_meV_per_atom": 0}, "notes_on_the_results": {"notes": ["By their coarse meshes of k-points, the list's energies can be several meV off.", "Spins are opposed in all of the Cm–Os pairs at 3.13 Å and in all at 3.27 Å. The pairs that O bridges at over 140° are Cm–O–Cm at 5.08 Å (155°) and 5.14 Å (155°), all parallel.", "This is the lowest state found from 22 collinear starts. The list's distances and energies, per Cm or Os atom, are from rougher runs with fewer k-points, on the structure relaxed from parallel spins. With the two compared states relaxed and with the full k-points, the lowest of them no longer lies lower. The list leaves out further states, from −153 up.", "Without a U, the gap in r²SCAN of a compound with moments on an open d shell can be several times too narrow."]}}